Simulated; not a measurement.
{"formula": "Nb3O7F", "space_group": "Cm", "property": "infrared spectrum", "method": {"name": "r²SCAN, from the harmonic vibrations at Γ and the Born charges", "program": "dft", "known_error": "In our tests of r²SCAN on 200 measured infrared and Raman lines of 41 crystals, half of the frequencies were within 1.6% and nine in ten within 7%, soft ones worst, but no intensity was compared with a measurement."}, "notes": ["By symmetry, the optical modes are 18A′ + 12A″, seen in both Raman and infrared spectra.", "Only a few kinds of bond are examined in naming a mode's motion, so it may also stretch others.", "The lines are at their harmonic, transverse frequencies. Stability away from Γ wasn't calculated. Intensities are areas, averaged over directions and for a mole of the formula as it's written. A relative one has the largest as 100. Brackets give the direction of the field that is absorbed. Only the main shares of the kinetic energy are given.", "The remaining notes are on the crystal's structure and ground state.", "The gap in r²SCAN is typically 20 to 30% too narrow, by our tests."], "caution": "Some of these results are doubtful; see the notes after them.", "values": {"infrared_active_lines": 30, "strongest_line_cm-1": 645, "its_intensity_km_per_mol": 2790, "total_intensity_km_per_mol": 18262, "highest_polar_longitudinal_frequency_cm-1": 990, "lines": [{"frequency_cm-1": 103, "symmetry": "A″ (∥ b)", "relative_intensity": 0, "raman_active": true, "kinetic_energy": "O 72%, Nb 16%"}, {"frequency_cm-1": 131, "symmetry": "A′ (⊥ b)", "relative_intensity": 0, "raman_active": true, "kinetic_energy": "Nb 78%"}, {"frequency_cm-1": 152, "symmetry": "A′ (⊥ b)", "relative_intensity": 0, "raman_active": true, "kinetic_energy": "Nb 90%"}, {"frequency_cm-1": 183, "symmetry": "A′ (⊥ b)", "relative_intensity": 41, "raman_active": true, "kinetic_energy": "O 56%, Nb 27%, F 17%"}, {"frequency_cm-1": 193, "symmetry": "A′ (⊥ b)", "relative_intensity": 13, "raman_active": true, "kinetic_energy": "F 73%, Nb 16%"}, {"frequency_cm-1": 205, "symmetry": "A′ (⊥ b)", "relative_intensity": 0, "raman_active": true, "kinetic_energy": "O 80%, Nb 20%"}, {"frequency_cm-1": 212, "symmetry": "A″ (∥ b)", "relative_intensity": 58, "raman_active": true, "kinetic_energy": "O 71%, Nb 24%"}, {"frequency_cm-1": 236, "symmetry": "A″ (∥ b)", "relative_intensity": 0, "raman_active": true, "kinetic_energy": "O 81%, Nb 19%"}, {"frequency_cm-1": 243, "symmetry": "A″ (∥ b)", "relative_intensity": 5, "raman_active": true, "kinetic_energy": "Nb 70%, O 26%"}, {"frequency_cm-1": 245, "symmetry": "A′ (⊥ b)", "relative_intensity": 13, "raman_active": true, "kinetic_energy": "O 87%"}, {"frequency_cm-1": 259, "symmetry": "A″ (∥ b)", "relative_intensity": 0, "raman_active": true, "kinetic_energy": "O 63%, F 30%"}, {"frequency_cm-1": 262, "symmetry": "A″ (∥ b)", "relative_intensity": 2, "raman_active": true, "kinetic_energy": "O 79%"}, {"frequency_cm-1": 291, "symmetry": "A′ (⊥ b)", "relative_intensity": 0, "raman_active": true, "kinetic_energy": "Nb 53%, O 47%"}, {"frequency_cm-1": 300, "symmetry": "A′ (⊥ b)", "relative_intensity": 0, "raman_active": true, "kinetic_energy": "O 71%, Nb 29%"}, {"frequency_cm-1": 307, "symmetry": "A″ (∥ b)", "relative_intensity": 0, "raman_active": true, "kinetic_energy": "O 93%"}, {"frequency_cm-1": 327, "symmetry": "A′ (⊥ b)", "relative_intensity": 38, "raman_active": true, "kinetic_energy": "O 64%, Nb 33%"}, {"frequency_cm-1": 340, "symmetry": "A″ (∥ b)", "relative_intensity": 0, "raman_active": true, "kinetic_energy": "Nb 78%, O 22%"}, {"frequency_cm-1": 345, "symmetry": "A′ (⊥ b)", "relative_intensity": 49, "raman_active": true, "kinetic_energy": "O 60%, Nb 32%"}, {"frequency_cm-1": 368, "symmetry": "A′ (⊥ b)", "relative_intensity": 16, "raman_active": true, "kinetic_energy": "F 48%, Nb 38%"}, {"frequency_cm-1": 428, "symmetry": "A″ (∥ b)", "relative_intensity": 26, "raman_active": true, "kinetic_energy": "O 83%, F 16%", "motion": "stretches Nb–O"}, {"frequency_cm-1": 454, "symmetry": "A″ (∥ b)", "relative_intensity": 0, "raman_active": true, "kinetic_energy": "O 99%", "motion": "stretches Nb–O"}, {"frequency_cm-1": 487, "symmetry": "A′ (⊥ b)", "relative_intensity": 46, "raman_active": true, "kinetic_energy": "O 70%, F 22%", "motion": "stretches Nb–O"}, {"frequency_cm-1": 492, "symmetry": "A″ (∥ b)", "relative_intensity": 99, "raman_active": true, "kinetic_energy": "O 83%", "motion": "stretches Nb–O"}, {"frequency_cm-1": 531, "symmetry": "A′ (⊥ b)", "relative_intensity": 0, "raman_active": true, "kinetic_energy": "O 100%", "motion": "stretches Nb–O"}, {"frequency_cm-1": 645, "symmetry": "A′ (⊥ b)", "relative_intensity": 100, "raman_active": true, "kinetic_energy": "O 91%", "motion": "stretches Nb–O"}, {"frequency_cm-1": 668, "symmetry": "A′ (⊥ b)", "relative_intensity": 55, "raman_active": true, "kinetic_energy": "O 91%", "motion": "stretches Nb–O"}, {"frequency_cm-1": 670, "symmetry": "A″ (∥ b)", "relative_intensity": 0, "raman_active": true, "kinetic_energy": "O 100%", "motion": "stretches Nb–O"}, {"frequency_cm-1": 724, "symmetry": "A′ (⊥ b)", "relative_intensity": 40, "raman_active": true, "kinetic_energy": "O 91%", "motion": "stretches Nb–O"}, {"frequency_cm-1": 732, "symmetry": "A′ (⊥ b)", "relative_intensity": 51, "raman_active": true, "kinetic_energy": "O 93%", "motion": "stretches Nb–O"}, {"frequency_cm-1": 861, "symmetry": "A′ (⊥ b)", "relative_intensity": 0, "raman_active": true, "kinetic_energy": "O 100%", "motion": "stretches Nb–O"}]}, "structure": {"cell": {"a": 10.667, "b": 6.418, "c": 3.943, "beta": 90.16}, "sites": [["Nb", "2a", 0, 0, 0], ["Nb", "2a", 0.3019, 0, 0.1137], ["Nb", "2a", 0.6045, 0, 0.0911], ["O", "2a", 0.302, 0, 0.5639], ["O", "2a", 0.6134, 0, 0.5434], ["O", "2a", 0.9913, 0, 0.5493], ["O", "4b", 0.1569, 0.192, 0.0439], ["O", "4b", 0.4475, 0.1922, 0.0556], ["F", "2a", 0.8024, 0, 0.0476]], "relaxed_in": "r²SCAN", "starting_structure": "a guess, made by putting other elements into another crystal's structure, and relaxing or resizing it with learned potentials"}, "ground_state": {"method": "r²SCAN", "program": "dft", "energy_above_hull_meV_per_atom": 1, "magnetic_order": "none"}, "notes_on_the_results": {"notes": ["The second strongest line, at 492 cm⁻¹, is 99% as strong as the strongest, so a small error could make them change places.", "The Born charges, as means over directions and each element's atoms, are 6.78 for Nb, −2.67 for O and −1.65 for F. A line's dipole needn't follow from the mean Born charges, since their principal values run from 5.24 to 8.96 for Nb, from −5.85 to −0.92 for O and from −3.30 to −0.70 for F."]}, "run_times": {"this_property": ["r²SCAN DFPT Γ-point phonons, permittivity and Born charges with their ground state (11 atoms, 72 k-points, further k-points of its own for the field's response): 27 s on 16 vCPUs (AMD EPYC)."]}}